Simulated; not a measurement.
{"series": "Adsorption of the compounds MMe3 on amorphous SiO₂ with 4.1 Si–CH₃ per nm²", "what_changes": "the central atom M", "about": "These values are gathered from the members' own records, and the series may have further members that aren't given here. A pair of members is compared in the methods that have both. The methods disagree on it if two put it in opposite orders, each by more than any stated margin, and it's otherwise too close to tell if one is within that margin. Signs are counted likewise. A percentage is null where the mean size is within the margin. Agreement between methods doesn't show that they're right.", "quantities": [{"quantity": "adsorption energy, in eV", "methods_and_checks": ["Plane-wave PAW DFT, with one adsorbate in a periodic slab's cell. A learned potential proposed the poses, r²SCAN+rVV10 relaxed the best, and the other functionals took its lowest structure, which they relaxed again on metals and left as it was elsewhere, so another form may be lower in them. Each value is for the lowest structure found in which the adsorbate stays whole, counted from the clean slab and the free adsorbate, and is negative for binding. A member that reacted in every start, or in effect in its lowest structure, is missing. Reactions weren't searched for and no barrier was calculated, so a member with no remark on a lower product may be only metastable too. Members can also differ in their cell, as each one's coverage shows, and unlike surfaces in their slab's thickness and in how fully they're ended."], "members": [{"member": "AlMe3", "note": "0.7 per nm²; Al bonded to the surface's O at 2.11 Å; counted from the monomer, though its vapour can be largely dimers; the search also met a lower product of a reaction, at -2.01 eV in r²SCAN+rVV10; its class is unchecked against measurements", "r²SCAN+rVV10": -0.81, "rev-vdW-DF2": -0.7, "RPBE-D3": -0.68, "HSE06-D3": -0.85, "ωB97M-V": -0.85}, {"member": "GaMe3", "note": "0.7 per nm²; Ga partly bonded to the surface's O at 2.44 Å; the search also met a lower product of a reaction, at -1.35 eV in r²SCAN+rVV10; its class is unchecked against measurements", "r²SCAN+rVV10": -0.6, "rev-vdW-DF2": -0.51, "RPBE-D3": -0.52, "HSE06-D3": -0.64, "ωB97M-V": -0.64}, {"member": "InMe3", "note": "0.7 per nm²; In partly bonded to the surface's O at 2.56 Å; the search also met a lower product of a reaction, at -1.66 eV in r²SCAN+rVV10; its class is unchecked against measurements", "r²SCAN+rVV10": -0.7, "rev-vdW-DF2": -0.59, "RPBE-D3": -0.6, "HSE06-D3": -0.75, "ωB97M-V": -0.74}], "agreement": {"margin": 0.05, "all methods": {"on_each_member's_sign": {"agree": 3, "disagree": 0}, "on_each_pair's_order": {"agree": 3, "disagree": 0}}, "rev-vdW-DF2 against r²SCAN+rVV10": {"on_each_member's_sign": {"agree": 3, "disagree": 0}, "on_each_pair's_order": {"agree": 3, "disagree": 0}, "mean_difference": 0.103, "mean_absolute_difference_as_percent_of_the_mean_size": 14.7, "mean_absolute_difference_in_changes_between_members_as_percent_of_their_mean_size": 9.5}, "RPBE-D3 against r²SCAN+rVV10": {"on_each_member's_sign": {"agree": 3, "disagree": 0}, "on_each_pair's_order": {"agree": 3, "disagree": 0}, "mean_difference": 0.103, "mean_absolute_difference_as_percent_of_the_mean_size": 14.7, "mean_absolute_difference_in_changes_between_members_as_percent_of_their_mean_size": 23.8}, "HSE06-D3 against r²SCAN+rVV10": {"on_each_member's_sign": {"agree": 3, "disagree": 0}, "on_each_pair's_order": {"agree": 3, "disagree": 0}, "mean_difference": -0.0433, "mean_absolute_difference_as_percent_of_the_mean_size": 6.2, "mean_absolute_difference_in_changes_between_members_as_percent_of_their_mean_size": 4.8}, "ωB97M-V against r²SCAN+rVV10": {"on_each_member's_sign": {"agree": 3, "disagree": 0}, "on_each_pair's_order": {"agree": 3, "disagree": 0}, "mean_difference": -0.04, "mean_absolute_difference_as_percent_of_the_mean_size": 5.7, "mean_absolute_difference_in_changes_between_members_as_percent_of_their_mean_size": 0.0}}}]}